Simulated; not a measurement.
{"formula": "Y2PdGa7", "space_group": "P4mm", "property": "Bader charges", "method": {"name": "r²SCAN, with Bader's analysis of the density", "program": "our DFT code", "known_error": "In our tests on over 100 crystals, our DFT code's and VASP's mean charges of an element differed by 0.01 e in the median, and by about 0.3 e at most, in perchlorates, where our DFT code's match a calculation with all the electrons."}, "notes": ["Sites are numbered by element in the order of the structure's list, and are given only where an element's atoms differ by 0.05 e or more.", "A Bader charge is not an oxidation state: in a salt it's usually smaller, and in an alloy it also counts how the atoms share the space.", "Our own script averages the atoms' charges, and gives any maximum of the density on a bond between two like atoms of a non-metal or metalloid to those atoms.", "Electrons between the atoms, as in an electride, count as an atom's unless the density has a maximum there."], "structure": {"cell": {"a": 4.183, "c": 10.752}, "sites": [["Y", "1a", 0, 0, 0], ["Y", "1b", 0.5, 0.5, 0.491], ["Pd", "1a", 0, 0, 0.3633], ["Ga", "1a", 0, 0, 0.5874], ["Ga", "1b", 0.5, 0.5, 0.0938], ["Ga", "1b", 0.5, 0.5, 0.8704], ["Ga", "2c", 0.5, 0, 0.239], ["Ga", "2c", 0.5, 0, 0.734]], "relaxed_in": "r²SCAN", "starting_structure": "a guess, made by putting other elements into another crystal's structure, and relaxing or resizing it with learned potentials"}, "values": {"mean_charges_e": {"Y": 1.69, "Pd": -1.23, "Ga": -0.31}, "charges_of_unlike_sites_e": {"Y1": 1.64, "Y2": 1.73, "Ga1": -0.42, "Ga2": -0.74, "Ga3": -0.53, "Ga4": 0.03, "Ga5": -0.26}, "mean_basin_volumes_Å3": {"Y": 17.0, "Pd": 22.6, "Ga": 18.8}}, "ground_state": {"method": "r²SCAN", "program": "our DFT code", "energy_above_hull_meV_per_atom": 43, "magnetic_order": "none"}, "run_times": {"this_property": ["Our DFT code, r²SCAN single point with Bader charges (10 atoms, 486 k-points): 23 s on 4 vCPUs (AMD EPYC)."]}}